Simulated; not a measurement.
{"what": "One Ar atom of 25 eV hits α-cristobalite SiO₂(101) with 4.9 single silanols per nm², after adding 4.9 HCl per nm², along the normal, as an ion from a plasma would", "aimed_at": "a point 0.1 Å from the highest Si atom", "series": "Other records change one of the energy, the projectile, the angle, the aim and the surface.", "method": "Born–Oppenheimer dynamics on r²SCAN forces from plane-wave PAW DFT in VASP, at a cutoff of 400 eV, with the PAW files O_GW_new, Si_GW, H_GW, Cl_h and Ar_GW, the Γ point, Gaussian smearing of 0.08 eV and no dipole correction. Our script moved the atoms by velocity Verlet, with a varying time step. The slab was relaxed in r²SCAN, to forces of 0.04 eV/Å, and starts at rest, with no thermal or zero-point motion. The Ar arrives as a neutral atom with 25 eV far from the surface, and stands for an ion that has been neutralised on its way in. The atoms at the slab's back are on weak springs, with friction and a mass of at least 16 daltons, so that they take up the shock as a deep solid would. Atoms over 5.1 Å to the side of the first contact have a weaker friction, which takes up what would have spread sideways, unless the projectile has touched them or they're off their sites. Spin-polarised states are tried as atoms come loose. They're also tried every 70 steps while a bond is broken. If a trial's state is lower, and the atom or group that gains the moment is loose, that gets the difference back as motion, having been pulled back by too high a state. Otherwise the difference is lost. Whatever comes clear of the slab is taken out of the cell, and its energy is corrected for the rest of its way by calculating it and the slab apart. The run ends 60 fs after the last atom had 1 eV or was on its way out, or at a limit of time or steps. It goes on for up to 510 fs after the hardest collision while a halogen, or a projectile heavier than He, is driven in and most of the energy is potential, since it may then rebound. If a bond has changed, an atom other than H is over 2 Å from its place, or the slab has gained or lost an atom, it's then relaxed with its back held, which is a sudden quench.", "surface": "The slab was cut from the bulk crystal, with two sheets of tetrahedra. Its lowest layers are held at the bulk's places, and their cut bonds are capped with H. Its top was annealed with the learned potential PET-MAD-S 1.6, and r²SCAN+rVV10 then chose among several forms. The modified layer is the lowest of 16,813 structures that a search on learned potentials tried, of which r²SCAN+rVV10 in our DFT code relaxed and ranked the best. It needn't be the form that a plasma leaves. The cell is Si₃₂Cl₈O₆₄H₂₄, over 163 Å², and 10.4 Å thick. Here only 40 atoms count as its back, and the rest are free. Before the impact, as judged by distance, 2 of the cell's 8 Cl atoms are already bonded to the host (as 2 SiCl), and these molecules or ions lie loose on it: 4 HCl, 2 H₃O and 2 Cl.", "known_errors": "This is one trajectory, and no yield or mean. The first collision changes smoothly with the aim and the energy, but what leaves and what damage stays can change wholly with a shift of a few tenths of an Å, as a real surface's vibrations would bring. The surface is undamaged, where one under a plasma is soon disordered. The electrons stay in their ground state, so an ion's neutralisation energy and any heating of the electrons are left out. Along the part of its path that lies no more than 1 Å outside the slab, Lindhard and Scharff's formula puts the projectile's loss to them at 2.2 eV (9% of its energy), which is only a rough guide for so slow an atom, and ignores the slab's gap, which should lessen it. The usual cells' sizes and frictions were tested with the learned potential NEP89 and a ZBL repulsion, on 780 impacts of Ar at 25 to 75 eV on 13 surfaces, against cells of about 800 to 1,500 atoms, which for the amorphous ones were wider but no deeper. The projectile's fate was the same in 97%, and the energy that it kept differed by a mean 0.4% of the impact's. Where either cell lost an atom off its top, both lost as many in about 70%. The counts of broken bonds differed by 28% of their mean. This sort of impact hasn't been checked against measurements.", "doubts": ["Some of these results are doubtful; see the notes after them."], "depths": "Depths count down from the host's top, which is the highest atom of its own elements in the slab at rest, outside any loose molecule, and are negative above that. Bonds are judged by distance.", "first_atoms_near_the_line_of_flight_in_r²SCAN": [{"atom": "Cl", "depth_Å": -2.26, "off_the_line_by_Å": 1.42, "bonded_to": "1 H", "its_shortest_bond_Å": 1.35, "Bader_charge_e": -0.46}, {"atom": "H", "depth_Å": -0.75, "off_the_line_by_Å": 0.07, "bonded_to": "1 O", "its_shortest_bond_Å": 1.0, "Bader_charge_e": 0.7}, {"atom": "O", "depth_Å": 0.0, "off_the_line_by_Å": 0.71, "bonded_to": "1 Si and 1 H", "its_shortest_bond_Å": 1.0, "Bader_charge_e": -1.5}, {"atom": "Si", "depth_Å": 1.51, "off_the_line_by_Å": 0.1, "bonded_to": "4 O", "its_shortest_bond_Å": 1.62, "Bader_charge_e": 3.22}], "outcome_in_r²SCAN": "The Ar is reflected, and keeps 0.46 eV (1.8% of its energy). Knocked off the top: HCl (loose before the impact) and HCl (loose before the impact). Once relaxed, atoms of the slab that have moved by over 1 Å: 2 Cl and 3 H (the deepest began 0.3 Å above the host's top), of which 1 took a like atom's place (1 with no change of bonds, as when a group turns). The furthest move is 1.99 Å. Bonds between its remaining atoms that are broken: 1 Cl–H. New ones: 1 Cl–H (1.32 Å).", "the_trajectory_in_r²SCAN": {"fs": 506, "steps": 350, "the_projectile's_greatest_depth_Å": -0.11, "its_closest_approaches_Å": {"Cl": 1.96, "H": 1.76, "O": 1.9, "Si": 2.61}, "what_came_clear": [{"what": "HCl (loose before the impact)", "through": "the top", "clear_after_fs": 197, "from_depths_Å": [-2.3, -1.9], "kinetic_energy_far_away_eV": 1.9, "degrees_from_the_normal": 30, "cost_of_the_rest_of_its_way_when_taken_out_eV": 0.01, "kinetic_energy_of_spinning_and_vibrating_then_eV": 0.02}, {"what": "Ar", "through": "the top", "clear_after_fs": 447, "kinetic_energy_far_away_eV": 0.46, "degrees_from_the_normal": 50, "turned_by_degrees": 130, "cost_of_the_rest_of_its_way_when_taken_out_eV": 0.0}, {"what": "HCl (loose before the impact)", "through": "the top", "clear_after_fs": 447, "from_depths_Å": [-1.9, -2.3], "kinetic_energy_far_away_eV": 1.93, "degrees_from_the_normal": 9, "cost_of_the_rest_of_its_way_when_taken_out_eV": 0.04, "kinetic_energy_of_spinning_and_vibrating_then_eV": 0.19}], "greatest_kinetic_energy_of_one_of_the_slab's_atoms_eV": {"Si": {"in_the_trajectory": 2.48, "from_a_head-on_collision_of_two_free_atoms": 24.24}, "O": {"in_the_trajectory": 1.22, "from_a_head-on_collision_of_two_free_atoms": 20.42}, "H": {"in_the_trajectory": 0.63, "from_a_head-on_collision_of_two_free_atoms": 2.4}, "Cl": {"in_the_trajectory": 7.83, "from_a_head-on_collision_of_two_free_atoms": 24.91}}, "where_the_energy_is_at_the_end_eV": {"the_motion_of_all_that_left": 4.49, "the_motion_of_all_that_stayed": 2.76, "potential_energy": 3.73, "taken_up_by_friction": 13.74, "lost_in_changes_of_electronic_state": 0.0, "lost_by_the_total's_error": 0.26}, "some_steps": {"columns": ["fs", "the projectile's depth, Å", "its kinetic energy, eV", "its nearest atom, Å", "the slab's kinetic energy, eV", "the potential energy, eV"], "rows": [[1.2, -5.68, 25.0, "Cl 3.70", 0.0, 0.0], [7.1, -5.03, 24.89, "Cl 3.11", 0.0, 0.09], [13.0, -4.38, 24.14, "Cl 2.56", 0.01, 0.81], [19.0, -3.75, 21.15, "Cl 2.12", 0.29, 3.51], [24.0, -3.28, 17.33, "Cl 1.96", 1.87, 5.75], [26.7, -3.05, 16.15, "Cl 1.99", 3.48, 5.29], [33.9, -2.48, 15.77, "H 1.92", 7.1, 1.99], [41.4, -1.96, 13.61, "H 1.77", 8.22, 3.01], [87.5, -0.69, 9.31, "Cl 2.59", 8.84, 6.21], [161.7, -0.13, 0.42, "O 2.52", 10.71, 10.98], [304.7, -1.75, 1.13, "H 3.23", 5.36, 6.67], [443.7, -3.66, 0.5, "Cl 2.88", 5.17, 4.46], [484.3, null, null, null, 2.86, 3.99]]}}, "the_hardest_collision": {"about": "The step with the greatest force on the projectile, before anything had left. Its potential energy counts from the slab at rest and the projectile far away, and is a single point in each method on r²SCAN's structures.", "fs": 24.0, "depth_Å": -3.28, "nearest_atom": "Cl", "distance_Å": 1.96, "r²SCAN_force_eV_per_Å": 17.1, "the_projectile's_kinetic_energy_eV": 17.33, "potential_energy_eV": {"r²SCAN": 5.75, "r²SCAN+rVV10": 5.67, "PBEsol": 5.3, "RPBE": 5.84}, "the_methods'_spread": "0.54 eV, which is 2% of the impact's energy"}, "afterwards": {"about": "The slab was relaxed in r²SCAN to forces of 0.06 eV/Å, which can leave a few tenths of an eV of strain. The lasting energy is that of this slab, and of each atom or group that was taken out, relaxed and at rest, over the untouched slab's and the free projectile's. The other methods' are single points on r²SCAN's structures.", "lasting_energy_eV (negative is downhill)": {"r²SCAN": 1.02, "r²SCAN+rVV10": 1.24, "PBEsol": 1.3, "RPBE": 0.57}, "methods_on_its_sign": "they agree", "starting_places_with_no_like_atom_within_1_Å": "4 Cl and 4 H", "the_furthest_moves_of_over_1_Å": ["Cl from -1.92 -6.59 1.16 to -0.24 -7.45 1.77", "Cl from -2.22 3.53 2.25 to -1.84 1.84 1.35", "H from 1.88 -3.05 0.57 to 2.09 -1.50 1.15", "H from 0.35 -3.62 0.34 to 1.36 -2.83 0.51", "H from -2.87 4.66 1.93 to -1.94 3.98 1.56"]}, "starting_structure": {"about": "36 atoms at and beneath the first contact, relaxed in r²SCAN. All places are in Cartesian Å, with x and y from the aim, and z from the host's top. The line of flight crosses x = y = 0 at z = -1.51.", "cell": [[-2.052, 12.692, 0.0], [-12.857, 0.0, 0.0], [0.0, 0.0, 24.4]], "r²SCAN_gap_on_these_k-points_eV": 5.75, "atoms": ["Cl 0.74 1.21 2.26", "Cl -2.22 3.53 2.25", "H 1.92 0.66 1.90", "Cl 3.48 -0.24 1.16", "O 0.91 -2.89 0.84", "H -0.06 -0.03 0.75", "H -3.48 2.80 0.68", "H 1.88 -3.05 0.57", "H 0.58 -1.98 0.51", "H 0.35 -3.62 0.34", "H 4.49 1.07 0.17", "O -0.23 -0.67 0.00", "O 3.27 -3.65 -0.01", "O -4.18 2.69 -0.01", "Cl -4.07 -1.27 -0.13", "O -0.40 -4.63 -0.43", "O -2.46 4.05 -1.48", "Si -0.09 -0.03 -1.51", "O 1.20 0.94 -1.50", "Si 3.64 -3.17 -1.53", "O -1.43 0.77 -1.92", "O 2.37 -2.29 -2.02", "Si -4.01 -1.84 -2.08", "O 2.35 3.21 -2.22", "O -3.06 -3.14 -2.22", "O 0.06 -1.24 -2.57", "O -3.67 1.94 -2.58", "Si 2.16 1.64 -2.59", "O 3.63 0.95 -2.61", "O -0.08 4.12 -2.62", "O 0.35 -3.83 -2.84", "Si 1.09 -2.41 -3.00", "Si -2.65 0.76 -3.00", "O -3.43 -0.66 -3.00", "O 1.45 1.46 -4.04", "O -2.13 0.98 -4.52"]}, "notes_on_the_results": {"doubts": ["The total energy fell by up to 0.58 eV (2% of the impact's energy). By the end it was only 0.26 eV off."]}, "run_times": ["r²SCAN relaxation in VASP (128 atoms): 1,854 s on 32 vCPUs (Intel Xeon).", "single points of a free atom or molecule in VASP, in several spin states (r²SCAN), 4 runs (1 to 3 atoms): 32 to 64 s each on 16 vCPUs (AMD EPYC).", "a leg of a r²SCAN trajectory in VASP, 3 runs (129 atoms): 4,166 to 7,292 s each on 32 vCPUs (Intel Xeon).", "single points in VASP (r²SCAN, r²SCAN+rVV10, PBEsol, RPBE), 3 runs (124 to 129 atoms): 209 to 291 s each on 32 vCPUs (AMD EPYC, Intel Xeon).", "single points of a free atom or molecule in VASP, in several spin states (r²SCAN, r²SCAN+rVV10, PBEsol, RPBE), 3 runs (1 to 2 atoms): 54 to 83 s each on 16 vCPUs (AMD EPYC).", "r²SCAN relaxation in VASP, after an impact (124 atoms): 1,368 s on 32 vCPUs (Intel Xeon).", "r²SCAN relaxation in VASP, after an impact, 2 runs (2 atoms): 23 to 53 s each on 4 vCPUs (AMD EPYC, Intel Xeon).", "r²SCAN single point in VASP, with Bader's charges by critic2 (128 atoms): 126 s on 32 vCPUs (AMD EPYC)."]}